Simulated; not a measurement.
{"formula": "TiNiC", "space_group": "P-62m", "property": "plasma frequency and Fermi velocity", "method": {"name": "r²SCAN", "program": "The DFT code and BoltzTraP2 26.3.1", "known_error": "In our tests on 28 metals, its plasma frequencies missed the measured ones by 13% in the median and were mostly too high, most of all in the magnets Fe and FeSn, at 1.7 and 2.6 times the measured."}, "notes": ["BoltzTraP2 interpolated the bands from 450 irreducible k-points. The sums over the Fermi surface are at 300 K, without spin–orbit coupling. The plasma frequency is Drude's, unscreened. All electrons are taken to have one mean free path λ, which isn't calculated. Correlations that make electrons heavier are left out."], "values": {"plasma_frequency_eV": 1.73, "rms_fermi_velocity_1e5_m_per_s": 2.26, "resistivity_times_mean_free_path_1e-16_ohm_m2": 44.6, "lowest_plasma_frequency_eV": 1.46, "highest_plasma_frequency_eV": 2.16, "resistivity_times_mean_free_path_along_best_axis_1e-16_ohm_m2": 31.9, "resistivity_times_mean_free_path_along_worst_axis_1e-16_ohm_m2": 55.6}, "structure": {"cell": {"a": 5.629, "c": 3.157}, "sites": [["Ti", "3f", 0.4048, 0, 0], ["Ni", "3g", 0.743, 0, 0.5], ["C", "1a", 0, 0, 0], ["C", "2d", "1/3", "2/3", 0.5]], "relaxed_in": "r²SCAN", "starting_structure": "a guess, made by putting other elements into a known structure and scaling its cell"}, "ground_state": {"method": "r²SCAN", "program": "dft", "energy_above_hull_meV_per_atom": 233, "magnetic_order": "none"}, "notes_on_the_results": {"notes": ["The plasma frequency is 1.46 eV in the ab plane and 2.16 along c, with a root mean square of 1.73. On their own k-mesh, these sums have 0.21 states per eV and atom at the Fermi level.", "The resistivity times λ is 55.6 × 10⁻¹⁶ Ω m² in the ab plane and 31.9 along c, with a harmonic mean of 44.6."]}, "run_times": {"this_property": ["r²SCAN single point with band energies, 2 runs (9 atoms, 637 k-points): 19 s (bands at 80 k-points) and 27 s (bands at 209 k-points) on 4 vCPUs (AMD EPYC).", "r²SCAN single point with band energies, 3 runs (9 atoms, 637 k-points): from 10 s (bands at 450 k-points) to 13 s (bands at 320 k-points) on 16 vCPUs (AMD EPYC), summing to 34 s.", "BoltzTraP2, band interpolation and Boltzmann transport, 3 runs (9 atoms, 6 bands): from 5 s (80 irreducible k-points) to 7 s (450 irreducible k-points) on 4 vCPUs (AMD EPYC), summing to 17 s.", "Together these used 13 vCPU-minutes."]}}